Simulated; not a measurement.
{"material": "Free-standing 2D layers of AgGaP₂Se₆", "method": "Plane-wave PAW r²SCAN+rVV10 in VASP.", "aim": "The response of its polar form to a vertical field.", "no_result": "The layer has no stable polar form with a known path of reversal.", "run_times": ["r²SCAN+rVV10 relaxation in VASP, 4 runs (10 atoms): 177 to 2,051 s each on 16 vCPUs (AMD EPYC).", "PBEsol relaxation in VASP (10 atoms): 1,567 s on 8 vCPUs (AMD EPYC).", "LDA relaxation in VASP (10 atoms): 1,445 s on 8 vCPUs (AMD EPYC)."]}